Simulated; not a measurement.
{"formula": "HfPN3", "space_group": "C2/c", "property": "lattice thermal conductivity", "of": {"temperature_K": 300}, "method": {"name": "the phonons' Boltzmann equation with three-phonon, four-phonon and isotope scattering, and wave-like tunnelling between branches, on forces from r²SCAN", "program": "The DFT code, phono3py 4.13 and FourPhonon 1.3, with our own scripts for the force constants", "known_error": "In our test of r²SCAN near 300 K on 44 crystals that are bonded in three dimensions, it lay typically 13% above single crystals' measured values and 50% above polycrystals', and one in ten was off by a factor of 2."}, "notes": ["The crystal is taken as perfectly ordered, and any mixing of its elements on one kind of site, as in a solid solution, would usually lower the conductivity, and greatly if their masses differ widely.", "The conductivity is a mean over directions, for the perfect lattice as it is at 0 K, whether or not that survives to this temperature.", "The force constants were fitted to the forces in 70 randomly displaced supercells, with Born charges found by perturbation theory with r²SCAN.", "The strongest bonds set the cubic forces' share, which says little of a loosely held atom.", "The carriers' medians are weighted by the heat that each mode carries, and that of the free path needn't be the product of the other two. These medians follow whichever modes still carry the heat, so more scattering can raise them.", "Branches are counted from the lowest at each wavevector.", "The phonons' mesh has 350 wavevectors, and a listed mode's share of the heat is that of all its equivalent wavevectors together. The modes nearest Γ also stand for the longer waves that the mesh misses, so their shares, and those of the lowest frequencies, depend on the mesh.", "Tunnelling between branches is in the conductivity, and is left out of the shares of the heat and of the medians.", "An element's sites are numbered in the order in which the structure lists them.", "Wavevectors q are in the reciprocal axes of the conventional cell.", "The values leave out spin–orbit coupling.", "The remaining notes are on the crystal's structure and ground state.", "The gap in r²SCAN is typically 20 to 30% too narrow, by our tests."], "caution": "The crystal's structure or ground state is in some doubt; see the notes after the results.", "values": {"conductivity_W_per_m_K": 8.5, "conductivity_by_axis_W_per_m_K": {"a": 7.7, "b": 6.7, "c": 11}, "principal_conductivities_W_per_m_K": [6.7, 7.6, 11], "isotopically_pure_conductivity_W_per_m_K": 8.5, "conductivity_in_100_nm_grains_W_per_m_K": 5.1, "conductivity_by_axis_within_one_100_nm_grain_W_per_m_K": {"a": 3.8, "b": 3.5, "c": 8.1}, "frequency_below_which_heat_is_carried_in_100_nm_grains_cm-1": {"50%": 112, "90%": 412}, "percent_of_heat_by_the_lowest_three_branches_in_100_nm_grains": 39, "lattice_thermal_diffusivity_mm2_per_s": 3.5, "isochoric_heat_capacity_MJ_per_m3_K": 2.41, "heat_carriers": {"median_free_path_nm": 51, "median_speed_km_per_s": 3.7, "median_lifetime_ps": 15, "percent_of_heat_capacity_that_carries_half_the_heat": 0.54}, "frequency_below_which_heat_is_carried_cm-1": {"50%": 66, "90%": 322}, "percent_of_heat_by_frequency_cm-1": {"0 to 50": 28, "50 to 100": 37, "100 to 150": 10, "150 to 200": 6, "200 to 250": 4, "250 to 300": 4, "300 to 350": 2, "350 to 400": 2, "400 to 450": 1, "450 to 500": 1, "over 500": 4}, "percent_of_heat_by_branch": {"1": 20, "2": 18, "3": 22, "4": 3, "5": 1, "6": 6, "7 to 60": 29}, "modes_that_carry_the_most_heat": [{"branch": 3, "at": "q = (1/5, 0, 0)", "equivalent_wavevectors": 2, "frequency_cm-1": 52, "speed_km_per_s": 7.1, "lifetime_ps": 97, "percent_of_heat": 10.1}, {"branch": 1, "at": "q = (1/5, 1/5, 0)", "equivalent_wavevectors": 4, "frequency_cm-1": 41, "speed_km_per_s": 3.7, "lifetime_ps": 95, "percent_of_heat": 5.3}, {"branch": 3, "at": "q = (0, 1/5, 0)", "equivalent_wavevectors": 2, "frequency_cm-1": 48, "speed_km_per_s": 6.1, "lifetime_ps": 50, "percent_of_heat": 4.4}, {"branch": 3, "at": "q = (1/5, 1/5, 0)", "equivalent_wavevectors": 4, "frequency_cm-1": 68, "speed_km_per_s": 5.7, "lifetime_ps": 20, "percent_of_heat": 2.6}, {"branch": 1, "at": "q = (1/5, 0, −1/7)", "equivalent_wavevectors": 2, "frequency_cm-1": 42, "speed_km_per_s": 3.8, "lifetime_ps": 64, "percent_of_heat": 2.5}, {"branch": 3, "at": "q = (0, 0, 1/7)", "equivalent_wavevectors": 2, "frequency_cm-1": 69, "speed_km_per_s": 6.8, "lifetime_ps": 18, "percent_of_heat": 2.5}, {"branch": 2, "at": "q = (0, 1/5, 0)", "equivalent_wavevectors": 2, "frequency_cm-1": 34, "speed_km_per_s": 4.3, "lifetime_ps": 56, "percent_of_heat": 2.4}, {"branch": 2, "at": "q = (1/5, 0, 0)", "equivalent_wavevectors": 2, "frequency_cm-1": 29, "speed_km_per_s": 4.5, "lifetime_ps": 50, "percent_of_heat": 2.0}], "heat_capacity_weighted_anharmonic_linewidth_percent_of_frequency": 1.3, "cubic_forces_at_classical_thermal_displacements_percent_of_harmonic": 12, "four_phonon_percent_of_heat_carrying_phonons_scattering": 9, "tunnelling_percent_of_conductivity": 5}, "structure": {"cell": {"a": 9.774, "b": 8.764, "c": 5.234, "beta": 105.22}, "sites": [["Hf", "4e", 0, 0.1021, 0.25], ["Hf", "4e", 0, 0.6748, 0.25], ["P", "8f", 0.2095, 0.4068, 0.2553], ["N", "8f", 0.1202, 0.1048, 0.6546], ["N", "8f", 0.1282, 0.2561, 0.1327], ["N", "8f", 0.1428, 0.4677, 0.5044]], "relaxed_in": "r²SCAN", "starting_structure": "a guess, made by putting other elements into another crystal's structure, and relaxing or resizing it with learned potentials"}, "ground_state": {"method": "r²SCAN", "program": "dft", "energy_above_hull_meV_per_atom": 0, "magnetic_order": "none"}, "notes_on_the_results": {"notes": ["The direction of the lowest principal value lies along b.", "The conductivity would be 11% higher without four-phonon scattering, and unchanged in the relaxation-time approximation.", "Our own correction for the longest sound waves, which phono3py's mesh samples poorly, gives 16% of the conductivity.", "The grains' walls are taken to scatter every phonon. The conductivity in grains includes 0.42 W/(m K) of tunnelling, which was calculated again with the walls' scattering added to the modes' widths. The values by axis within one grain include tunnelling.", "Tunnelling isn't calculated again for the mean values without four-phonon scattering and with one isotope of each element, but is held at 0.42 W/(m K).", "By the fitted force constants, the lowest optical mode at Γ is 79 cm⁻¹, moving the atoms mostly along a, with 97% of its kinetic energy on Hf (69% on Hf2 and 28% on Hf1); and the lowest mode of the waves that double the cell, at q = (1/2, 1/2, 0), is 74 cm⁻¹, with 96% of its kinetic energy on Hf (73% on Hf2 and 23% on Hf1). A mode can be low because its atoms are heavy, so these shares needn't show which atom is held most loosely.", "A separate calculation of its harmonic spectrum, by frozen waves, found no imaginary mode at its own wavevectors.", "The remaining notes are on the crystal's structure and ground state.", "Started from a learned potential's guess instead, DFT relaxes the crystal into another form, with space group C2/c and 11.52 Å³ per atom, which is 8 meV per atom lower, and which the energy above the hull doesn't count."]}, "run_times": {"this_property": ["Drawing of randomly displaced supercells: 3 s on 4 vCPUs (AMD EPYC).", "r²SCAN single point, 68 runs: from 5 s (60 atoms, 2×2×2 k-mesh) to 35 s (100 atoms, 2×2×2 k-mesh) on 16 vCPUs, summing to 18 min.", "r²SCAN single point, 6 runs: from 18 s (60 atoms, 6 k-points) to 27 s (100 atoms, 2 k-points) on 4 vCPUs (AMD EPYC), summing to 2.1 min.", "r²SCAN DFPT permittivity and Born charges with their ground state (20 atoms, 48 k-points, further k-points of its own for the field's response): 21 s on 16 vCPUs (AMD EPYC).", "phono3py and FourPhonon, phonon Boltzmann transport with three-phonon scattering and randomly sampled four-phonon processes, after a fit of force constants to given forces (20 atoms, 350 three-phonon q-points): 5.5 min on 16 vCPUs (AMD EPYC).", "Together these used 6.5 vCPU-hours."]}}